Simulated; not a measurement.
{"title": "As (adatom) + Si (top layer) → As (top layer) + Si (adatom), on Si(001)-2×1, strained by +1.5% in its plane", "sort": "incorporation of an adatom", "process": "epitaxy on Si from the vapour, or its doping, pretreatment or contamination", "equation": "As (adatom) + Si (top layer) → As (top layer) + Si (adatom)", "surface": "Si(001)-2×1, strained by +1.5% in its plane: rows of dimers, eight to a cell. It is clean.", "series": [{"series": "incorporation of an adatom, as the strain changes (dopant: As; crystal: Si; face: (001)-2×1; cover: none)", "what_changes": "the strain", "here": "strained by +1.5% in its plane"}, {"series": "incorporation of an adatom, as the dopant changes (crystal: Si; face: (001)-2×1; cover: none; strain: strained by +1.5% in its plane)", "what_changes": "the dopant", "here": "As"}], "method": {"slab": "The slab has 7 atomic layers, and was built, before its strain, at the bulk's r²SCAN+rVV10 lattice constants. Its lowest two layers are held, as is the underside's ending of H. The top's reconstruction and cover were chosen, and weren't tested against others. For this record DFT relaxed all but the 64 held atoms of the slab's 145 (Si₁₁₂AsH₃₂), in a periodic cell of 15.61 by 15.61 Å at 90° (2.44 nm²) that is 22.5 Å high.", "dft": "Plane-wave PAW DFT in our DFT code, with a cutoff of 510 eV (around which the plane waves fade out), the single k-point (0.25, 0.25), Gaussian smearing of 0.02 eV and a dipole correction. Structures were converged on r²SCAN+rVV10's own forces, to 0.03 eV/Å unless a doubt says otherwise, by our optimiser, in which a learned potential only chooses the next point. Each energy is then a single point with a search for lower electronic states, magnetic ones included. The values in HSE06-D3(BJ), rev-vdW-DF2 and RPBE are such single points on r²SCAN+rVV10's structures, and not those methods' own minima or saddles. RPBE has no dispersion term, so can put a state that dispersion binds, as it does a large adsorbed molecule, far too high.", "search": "Where a state's sites or forms were searched, that was done with the potential PET-MAD (PET-MAD-S 1.6, learned from r²SCAN without spin), with D3(BJ) added. DFT relaxed the lowest few, and its lowest is given, passing over any that were seen to have split or swapped atoms. A lower form may exist.", "warnings": "The optimiser's points go through the program's interface for dynamics, which can warn of a trajectory's energy whenever the search jumps to an unrelated structure. A real change of electronic state at a given structure shows against its single point, and is then listed as a doubt."}, "known_errors": ["This sort of energy hasn't been checked against measurements.", "On our structures, mostly of non-metals, VASP's single points repeated 133 of r²SCAN+rVV10's barriers to 0.008 eV on average (1% of their mean size), and 159 reaction energies to 0.012 eV (1%). A finer k-mesh moved such values by under 0.01 eV on average (under 1%), and by 0.17 eV at most.", "Energies are electronic ones, extrapolated to no smearing, with no zero-point, thermal or entropy terms and no spin–orbit coupling. They hold for this slab and coverage, and the slab's size wasn't varied for this case."], "values": [{"quantity": "incorporation energy", "definition": "The change in energy as an adatom of As and one Si atom of the top layer swap roles, which is negative where that is favoured. Each adatom is in the lowest place that was found near the site. No path between the two was calculated.", "eV": {"r²SCAN+rVV10": -0.36, "HSE06-D3(BJ)": -0.33, "rev-vdW-DF2": -0.31, "RPBE": -0.29}, "agreement": "The slab's 3 methods with dispersion agree on the sign, and span 0.05 eV, or 14% of r²SCAN+rVV10's value. RPBE, without dispersion, has the same sign as r²SCAN+rVV10."}], "notes": ["HSE06-D3(BJ)'s values are less sure, since the program warned of the state “As as an adatom” and the state “As in the top layer, and the Si atom that it displaced as an adatom nearby” (dispersion reference change)."], "states": {"about": "All of these are r²SCAN+rVV10's, unless a key names another method. An atom's number is its place in the cell, and a bonded neighbour is any atom within about 1.3 times the sum of the covalent radii, which at a saddle can be a mere contact. Bader's charges are left out where their basins were doubtful, and on a slab with covalent bonds between like atoms, where their signs can mislead. Löwdin's are on another scale, and are too positive by the electrons that their orbitals miss, as their mean shows. Atoms' moments are Hirshfeld's. A slab's gap and edges are those of the whole thin slab at its k-points, surface states and underside included, so they aren't the material's own. Those points omit Γ, so they can overstate even the slab's gap, and serve only to compare states. The dipole is the whole cell's, and is positive where its positive end is on top.", "each": [{"state": "As as an adatom", "formula": "Si₁₁₂AsH₃₂", "forms_relaxed_by_dft": 3, "bonded_neighbours_Å": {"As145": "Si22 2.39, Si6 2.40, Si10 2.42", "Si11": "Si12 2.34, Si27 2.39, Si23 2.39"}, "loewdin_charges_e": {"As145": -0.04, "Si11": -0.12, "mean of all atoms": 0.04}, "moments_muB": {"cell": 1.0, "Si5": 0.52, "Si2": 0.11}, "gap_eV": {"r²SCAN+rVV10": 0.38, "HSE06-D3(BJ)": 0.72}, "band_edges_from_the_vacuum_eV": {"r²SCAN+rVV10": {"highest_filled": -5.15, "lowest_empty": -4.77}, "HSE06-D3(BJ)": {"highest_filled": -5.28, "lowest_empty": -4.57}}, "dipole_e_Å": -0.28, "positions_Å": "Si6 2.97 4.06 14.74; Si10 2.83 7.67 14.74; Si11 8.46 7.80 15.14; Si12 10.69 7.81 14.44; Si22 3.89 5.87 13.42; Si23 7.92 5.96 13.70; Si27 7.91 9.64 13.72; As145 4.08 5.89 15.81"}, {"state": "As in the top layer, and the Si atom that it displaced as an adatom nearby", "formula": "Si₁₁₂AsH₃₂", "forms_relaxed_by_dft": 8, "bonded_neighbours_Å": {"Si145": "Si12 2.35, Si16 2.38, Si28 2.41", "As11": "Si27 2.41, Si23 2.43, Si12 2.44"}, "loewdin_charges_e": {"Si145": -0.02, "As11": -0.11, "mean of all atoms": 0.04}, "moments_muB": {"cell": 1.0, "Si15": 0.57}, "gap_eV": {"r²SCAN+rVV10": 0.47, "HSE06-D3(BJ)": 0.84}, "band_edges_from_the_vacuum_eV": {"r²SCAN+rVV10": {"highest_filled": -5.24, "lowest_empty": -4.77}, "HSE06-D3(BJ)": {"highest_filled": -5.39, "lowest_empty": -4.56}}, "dipole_e_Å": -0.29, "positions_Å": "As11 8.34 7.80 15.09; Si12 10.76 8.00 14.89; Si16 10.89 11.55 14.90; Si23 7.93 5.86 13.70; Si27 7.88 9.68 13.65; Si28 11.66 9.76 13.46; Si145 12.07 9.70 15.83"}]}, "run_times": ["relaxations with the learned potential PET-MAD and D3(BJ), 2 runs (145 atoms): 230 to 520 s each on 8 vCPUs (AMD EPYC, Intel Xeon).", "r²SCAN+rVV10 relaxation in our DFT code, with the learned potential PET-MAD choosing the steps, 11 runs (145 atoms): 258 to 993 s each on 16 vCPUs (AMD EPYC, Intel Xeon).", "r²SCAN+rVV10 single point in our DFT code, with a search for lower electronic states, 11 runs (145 atoms): 124 to 451 s each on 16 vCPUs (AMD EPYC).", "rev-vdW-DF2 single point in our DFT code, with a search for lower electronic states, 2 runs (145 atoms): 82 to 107 s each on 16 vCPUs (AMD EPYC).", "RPBE single point in our DFT code, with a search for lower electronic states, 2 runs (145 atoms): 69 to 72 s each on 16 vCPUs (AMD EPYC).", "HSE06-D3(BJ) single point in our DFT code, with a search for lower electronic states, 2 runs (145 atoms): 20 to 26 s each on one H200."]}